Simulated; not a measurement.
{"formula": "FrNbO3", "space_group": "P-1", "property": "relaxed structure and formation energy", "method": {"name": "r²SCAN", "program": "dft", "known_error": "On oxides and halides in our tests, it missed measured formation enthalpies by 0.07 eV per atom and volumes by 1% on average."}, "notes": ["A learned potential took the relaxation's first steps, and DFT finished it. No distortion of lower symmetry was looked for, except any that an order of spins or orbitals brings, so the crystal may be unstable against one.", "The values with spin–orbit coupling rest on a further run, with no atom moved. All the others leave it out.", "The hull is built from a list of measured and predicted phases of these elements, in the same method. Most of those were relaxed by a learned potential and then loosely by DFT, which in a few left the potential's cell as it was.", "A label such as Fr1 counts that element's sites, in the structure's order.", "The formation energy is relative to bcc Fr (a calculated form, as the solid has never been made), bcc Nb and O₂ molecules.", "Nearly all the compounds of Fr from which the hull is built are copies of like elements' compounds, so a missing competing phase is likelier than usual.", "Francium has no stable isotope, so this crystal is radioactive.", "In a wide-gap oxide of Ti, V, Nb, Ta, Mo or W, the gap in r²SCAN is typically 0 to 15% below the measured edge of absorption, by our tests."], "values": {"formation_energy_eV_per_atom": -2.689, "energy_above_hull_meV_per_atom": 0, "band_gap_eV": 3.88, "gap_is_direct": false, "least_direct_gap_eV": 3.91, "density_g_per_cm3": 6.09, "volume_Å3_per_atom": 19.86, "magnetic_order": "none", "formation_energy_with_spin_orbit_eV_per_atom": -2.691, "band_gap_with_spin_orbit_eV": 3.87, "least_direct_gap_with_spin_orbit_eV": 3.9, "dimensions_of_bonding": 3, "is_polar": false, "nearest_neighbours_Å": {"Nb–O": 1.79, "Fr–O": 3.0}, "neighbours": {"Fr1": "6 O (2 at 3.00, 2 at 3.01 and 2 at 3.34 Å)", "Fr2": "10 O (4 at 3.09 to 3.15 and 6 at 3.69 to 3.99 Å) [4 more O at 4.37 to 4.41 Å]", "Fr3": "7 O at 3.03 to 3.43 Å [1 more O at 3.69 Å]", "Nb1 and Nb2": "6 O (5 at 1.79 to 2.08 and 1 at 2.40 to 2.49 Å) [NbO₆ octahedron, uneven bonds, angles 72 to 107°]", "O1 and O6": "1 Nb at 1.79 Å and 4 Fr (3 at 3.01 to 3.20 and 1 at 3.69 to 3.98 Å)", "O2": "2 Nb at 1.91 and 2.04 Å (115° apart) and 2 Fr at 3.00 and 3.38 Å", "O3": "4 Nb (2 at 2.07 to 2.08 and 2 at 2.40 to 2.49 Å, the nearest two 159° apart)", "O4 and O5": "2 Nb at 1.92 to 2.07 Å (112 to 122° apart) and 2 Fr at 3.09 to 3.43 Å"}, "shortest_distances_of_other_pairs_Å": {"Nb–Nb": 3.31, "Fr–Fr": 3.72, "Fr–Nb": 3.85}, "lowest_mixture_of_other_formulas": [{"formula": "Fr2Nb4O11", "space_group": "Pnna", "share_of_atoms": 0.68, "formation_energy_eV_per_atom": -2.831, "structure_is_by_analogy": true}, {"formula": "Fr3NbO4", "space_group": "Pnma", "share_of_atoms": 0.32, "formation_energy_eV_per_atom": -2.307, "structure_is_by_analogy": true}], "energy_above_that_mixture_meV_per_atom": -26}, "structure": {"cell": {"a": 5.142, "b": 9.116, "c": 9.396, "alpha": 114.77, "beta": 93.38, "gamma": 93.83}, "sites": [["Fr", "1a", 0, 0, 0], ["Fr", "1b", 0, 0, 0.5], ["Fr", "2i", 0.4184, 0.7125, 0.1066], ["Nb", "2i", 0.0274, 0.5032, 0.3191], ["Nb", "2i", 0.4949, 0.7034, 0.634], ["O", "2i", 0.0937, 0.4173, 0.8135], ["O", "2i", 0.2098, 0.7088, 0.7568], ["O", "2i", 0.2388, 0.4307, 0.5116], ["O", "2i", 0.2769, 0.6948, 0.4514], ["O", "2i", 0.2972, 0.3723, 0.218], ["O", "2i", 0.3749, 0.0881, 0.2883]], "relaxed_in": "r²SCAN", "before_relaxation": {"source": "a guess, made by putting other elements into another crystal's structure, with its cell estimated from like compounds, by learned potentials and a fit to DFT's volumes", "space_group": "P-1", "cell": {"a": 5.191, "b": 8.961, "c": 9.412, "alpha": 114.46, "beta": 93.72, "gamma": 94.39}, "sites": [["Fr", "1a", 0, 0, 0], ["Fr", "1b", 0, 0, 0.5], ["Fr", "2i", 0.417, 0.71, 0.103], ["Nb", "2i", 0.0262, 0.5079, 0.3186], ["Nb", "2i", 0.499, 0.7066, 0.6379], ["O", "2i", 0.0945, 0.4043, 0.8113], ["O", "2i", 0.2135, 0.711, 0.7617], ["O", "2i", 0.2378, 0.4281, 0.5103], ["O", "2i", 0.2809, 0.7029, 0.4549], ["O", "2i", 0.2954, 0.3756, 0.215], ["O", "2i", 0.3631, 0.0794, 0.2818]]}}, "notes_on_the_results": {"notes": ["Through its 6 O, each Nb shares edges with 4 Nb, and a corner with 1 Nb (Nb–O–Nb 159°). That count leaves out Fr.", "Another structure of this formula, one built by analogy with a form of CsNbO₃, in space group P2_1/c, lies 4 meV per atom below the crystal, which counts as a tie, and has nearly the same volume.", "The relaxed crystal is itself among the listed phases, one built by analogy with a form of RbNbO₃.", "No moments survive from a start with parallel spins.", "The band gap is indirect, from the zone-boundary point k = (0, 0.5, −0.5) to Γ. The least direct gap lies at Γ. Here k is in the reciprocal axes of the conventional cell."]}, "run_times": {"relaxation_and_ground_state": ["The learned potential PET-MAD, first guess at the structure, which DFT may not use (20 atoms): 15 s on 4 vCPUs (Intel Xeon).", "r²SCAN single point, 2 runs (20 atoms): 39 s (112 k-points) and 53 s (36 k-points, spin-polarised) on 16 vCPUs (Intel Xeon).", "r²SCAN single point (20 atoms, 16 k-points): 46 s on 4 vCPUs (Intel Xeon).", "r²SCAN relaxation (20 atoms, 36 k-points, 12 steps): 2.0 min on 16 vCPUs (Intel Xeon).", "r²SCAN single point with band energies, 2 runs (20 atoms, 36 k-points): 9 s (bands at 29 k-points) and 49 s (bands at 112 k-points) on 16 vCPUs.", "r²SCAN+SOC single point with band energies (20 atoms, 16 k-points, bands at 13 k-points): 3.2 min on 16 vCPUs (Intel Xeon).", "Together these used 2.1 vCPU-hours."]}}